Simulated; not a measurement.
{"material": "R-3m NaScO₂(10-14) on F-43m CdTe(110)", "family": "junctions of semiconductors and insulators", "design": {"substrate": "CdTe", "film": "NaScO2", "fit": 1}, "method": "One abrupt interface between two stoichiometric slabs in vacuum, at 0 K, with the film strained to the substrate. Indices are on the axes of each space group's standard setting. Each crystal was relaxed beforehand in r²SCAN+rVV10 in VASP. The learned potential PET-MAD ranked its faces and endings, and with D3 chose the arrangement, and but for magnetic metals and some other magnets set the film's thinning and inner displacements and each slab's far face, which DFT holds as they are. r²SCAN+rVV10 in our DFT code (PAW, 480 eV, dipole correction) relaxed up to 6 Å on each side of the interface, and the same atoms of each slab alone, for up to three pairs of endings. The values are those of the pair with the highest work of separation less the cost of its two cuts, which is the potential's less what the bare slabs gain in DFT. Band edges are those of the unstrained bulk crystals in HSE06, plus any spin–orbit shift from r²SCAN in VASP, lined up by the atoms' potentials in each slab's middle, and followed to the interface along any field there.", "check_against_measurements": {"summary": "The valence offsets were compared with published measurements on 103 pairs, whatever face was measured, and the conduction offsets on 40, many of them derived from measured gaps. They were 0.91 and 0.93 eV off (root mean square). Half of the valence offsets were within 0.38 eV, but 19 missed by over 1 eV, and the worst by 3.9 eV. Sorted afterwards, those with a face that is said to be made neutral by a partly filled plane, or with a warning of a field, did no better than predicting no change, and those with a gap of over 6 eV were about 1.2 eV off. The work and the dipole are unchecked. About a fifth of the library was added after this comparison: most of its magnets, ordered alloys and semimetals, every crystal of over 24 atoms, and those with Pr, Nd or a noble gas.", "properties": {"valence offset": {"bar": "missed, with a mean error in a change of 0.92 eV, against a bar of 0.35 and 1.76 for predicting no change", "least_change_taken_as_resolved": "0.95 eV"}, "conduction offset": {"bar": "missed, with a mean error in a change of 0.70 eV, against a bar of 0.35 and 1.42 for predicting no change", "least_change_taken_as_resolved": "0.95 eV"}}}, "known_limit": "Our DFT code often warns that a k-mesh, which is shifted off Γ, lacks the crystal's symmetry. For 107 bulk crystals with that warning, the HSE06 gaps were within 0.1 eV of VASP's. Its effect on the slabs is untested.", "warnings": ["Nothing tests how far the two crystals would react in time, or whether this interface could be grown. Other faces, endings or oxygen contents can give very different values."], "substrate": {"formula": "CdTe", "space_group": "F-43m", "lattice_lengths_A": [6.527, 6.527, 6.527], "face": "(110)", "cells_in_the_ending": 1, "outer_planes_before_relaxing": "CdTe, CdTe at 2.3 Å", "on_the_relaxed_bare_face": "each element's outermost atom lies at a depth of 0.0 Å for Te and 0.8 Å for Cd", "hse06_gap_eV": 1.29, "r2scan_rvv10_gap_without_spin_orbit_coupling_eV": 1.17, "spin_orbit_coupling_included": true, "bare_ionisation_energy_eV": 5.46, "bare_electron_affinity_eV": 4.17}, "film": {"formula": "NaScO2", "space_group": "R-3m", "lattice_lengths_A": [3.155, 3.155, 16.061], "face": "(10-14)", "cells_in_the_ending": 1, "outer_planes_before_relaxing": "NaScO₂, NaScO₂ at 2.4 Å", "on_the_relaxed_bare_face": "each element's outermost atom lies at a depth of 0.0 Å for Na, 0.0 Å for O and 0.2 Å for Sc", "note": "The lattice lengths are the unstrained crystal's, and the bare levels the strained film's.", "hse06_gap_eV": 5.79, "r2scan_rvv10_gap_without_spin_orbit_coupling_eV": 4.54, "spin_orbit_coupling_included": false, "bare_ionisation_energy_eV": 5.96, "bare_electron_affinity_eV": 0.17}, "fit": "3 cells of NaScO₂(10-14) on 2 of CdTe(110), with [20-2-1] along [001], in 60.2 Å² and 136 atoms; the film is strained by +0.8% and −2.5% in the plane and +0.6% along its normal", "values": {"valence_offset_eV": -1.56, "conduction_offset_eV": 2.93, "work_of_separation_J_per_m2": 0.37, "shortest_distance_across_A": 2.25, "interface_dipole_eV": -1.06, "alignment": "straddling (type I), with the lower conduction edge in CdTe and the higher valence edge in CdTe"}, "standard_errors": {}, "definitions": {"valence_offset_eV": "The film's valence edge less the substrate's.", "conduction_offset_eV": "The film's conduction edge less the substrate's.", "work_of_separation_J_per_m2": "The energy to part the interface into two relaxed slabs, with the film still strained.", "shortest_distance_across_A": "The shortest distance between an atom of the substrate and one of the film.", "interface_dipole_eV": "How far joining raises the film's levels against the substrate's, from where a common vacuum level puts them."}, "search": ["the learned potential PET-MAD, with D3's dispersion, relaxed 32 placings, and has a work of separation of 0.46 J/m² for this one", "CdTe ends, before relaxing and in one cell of its face, in CdTe, CdTe at 2.3 Å", "NaScO₂ ends, before relaxing and in one cell of its face, in NaScO₂, NaScO₂ at 2.4 Å"], "other_endings": [], "bonding": "shortest distance across 2.25 Å (O–Cd, the film's atom first); contacts within 1.17 times their covalent radii and 0.7 Å of both atoms' shortest: O–Cd 1.7 per nm² at 2.25 Å, Sc–Te 3.3 per nm² at 3.20 Å", "structure": {"cell_A": [[0.0, 6.527, 0.0], [-9.23, 0.0, 0.0], [0.0, 0.0, 53.76]], "symbols": "Cd Te Cd Te Cd Te Cd Te Cd Te Cd Te Cd Te Cd Te Cd Te Cd Te Cd Te Cd Te Cd Te Cd Te Cd Te Cd Te Cd Te Cd Te Cd Te Cd Te O Na Sc O O Na Sc O O Na Sc O O Na Sc O O Na Sc O O Na Sc O O Na Sc O O Na Sc O O Na Sc O O Na Sc O O Na Sc O O Na Sc O O Na Sc O O Na Sc O O Na Sc O O Na Sc O O Na Sc O O Na Sc O O Na Sc O O Na Sc O O Na Sc O O Na Sc O O Na Sc O O Na Sc O", "substrate_atoms": 40, "positions_from_the_learned_potential_A": [[-2.31, 3.73, 7.74], [-4.62, 5.04, 6.94], [-4.62, 6.46, 9.36], [-2.31, 1.58, 9.48], [-2.31, 3.26, 11.75], [-4.62, 4.9, 11.75], [-4.62, 6.53, 14.05], [-2.31, 1.63, 14.05], [-2.31, 3.26, 16.36], [-4.62, 4.9, 16.36], [-4.62, 0.0, 18.67], [-2.31, 1.63, 18.67], [-2.31, 3.26, 20.98], [-4.62, 4.9, 20.98], [-4.62, 0.0, 23.28], [-2.31, 1.63, 23.28], [-2.19, 3.3, 25.54], [-4.63, 4.79, 25.53], [-4.62, 0.43, 27.23], [-2.29, 1.76, 27.88], [-6.93, 3.73, 7.74], [-0.0, 5.04, 6.94], [-0.0, 6.46, 9.36], [-6.93, 1.58, 9.48], [-6.92, 3.26, 11.75], [0.0, 4.9, 11.75], [-9.23, 6.53, 14.05], [-6.92, 1.63, 14.05], [-6.92, 3.26, 16.36], [-9.23, 4.9, 16.36], [0.0, 0.0, 18.67], [-6.92, 1.63, 18.67], [-6.92, 3.26, 20.98], [0.0, 4.9, 20.98], [0.0, 0.0, 23.28], [-6.92, 1.63, 23.28], [-7.05, 3.29, 25.54], [-0.01, 5.02, 25.71], [-0.01, 0.06, 28.07], [-6.95, 1.76, 27.88], [-1.55, 0.18, 46.79], [-0.01, 2.02, 46.82], [-0.01, 5.38, 46.59], [-7.7, 3.9, 46.56], [-0.01, 5.2, 44.56], [-1.55, 0.51, 44.43], [-1.55, 3.72, 44.46], [-0.01, 2.31, 44.3], [-1.55, 3.65, 42.31], [-0.01, 5.47, 42.18], [-0.01, 2.21, 42.18], [-7.7, 0.76, 42.05], [-0.01, 2.1, 40.04], [-1.55, 3.92, 39.91], [-1.55, 0.66, 39.91], [-0.01, 5.74, 39.78], [-1.55, 0.55, 37.77], [-0.01, 2.37, 37.64], [-0.01, 5.63, 37.64], [-7.7, 4.19, 37.51], [-0.01, 5.53, 35.5], [-1.54, 0.83, 35.37], [-1.55, 4.08, 35.38], [-0.01, 2.65, 35.24], [-1.54, 3.99, 33.25], [-0.01, 5.79, 33.12], [-0.01, 2.57, 33.06], [-7.73, 1.09, 32.94], [-0.01, 2.44, 30.98], [-7.65, 4.26, 30.6], [-1.6, 1.01, 30.86], [-0.01, 6.2, 30.3], [-4.62, 0.18, 46.79], [-3.08, 2.02, 46.82], [-3.09, 5.38, 46.59], [-1.54, 3.9, 46.56], [-3.08, 5.2, 44.56], [-4.62, 0.51, 44.43], [-4.62, 3.72, 44.46], [-3.08, 2.31, 44.3], [-4.62, 3.65, 42.31], [-3.08, 5.47, 42.18], [-3.08, 2.21, 42.18], [-1.55, 0.76, 42.05], [-3.08, 2.1, 40.04], [-4.62, 3.92, 39.91], [-4.62, 0.66, 39.91], [-3.08, 5.74, 39.78], [-4.62, 0.55, 37.77], [-3.08, 2.37, 37.64], [-3.08, 5.63, 37.64], [-1.55, 4.19, 37.51], [-3.08, 5.53, 35.5], [-4.62, 0.82, 35.38], [-4.62, 4.08, 35.38], [-3.08, 2.65, 35.26], [-4.62, 3.97, 33.27], [-3.07, 5.78, 33.11], [-3.08, 2.57, 33.11], [-1.53, 1.09, 32.94], [-3.11, 2.43, 31.06], [-1.59, 4.26, 30.59], [-4.63, 0.92, 30.98], [-3.08, 6.14, 30.78], [-7.7, 0.18, 46.79], [-6.16, 2.02, 46.82], [-6.16, 5.38, 46.59], [-4.62, 3.9, 46.56], [-6.16, 5.2, 44.56], [-7.7, 0.51, 44.43], [-7.7, 3.72, 44.46], [-6.16, 2.31, 44.3], [-7.7, 3.65, 42.31], [-6.16, 5.47, 42.18], [-6.16, 2.21, 42.18], [-4.62, 0.76, 42.05], [-6.16, 2.1, 40.04], [-7.7, 3.92, 39.91], [-7.7, 0.66, 39.91], [-6.16, 5.74, 39.78], [-7.7, 0.55, 37.77], [-6.16, 2.37, 37.64], [-6.16, 5.63, 37.64], [-4.62, 4.19, 37.51], [-6.16, 5.53, 35.5], [-7.7, 0.83, 35.37], [-7.71, 4.08, 35.38], [-6.17, 2.65, 35.26], [-7.7, 3.99, 33.25], [-6.18, 5.78, 33.12], [-6.17, 2.57, 33.11], [-4.62, 1.09, 33.02], [-6.14, 2.43, 31.06], [-4.63, 4.26, 30.73], [-7.65, 1.01, 30.86], [-6.17, 6.14, 30.78]], "relaxed_positions_A": [[-2.31, 3.73, 7.74], [-4.62, 5.04, 6.94], [-4.62, 6.46, 9.36], [-2.31, 1.58, 9.48], [-2.31, 3.26, 11.75], [-4.62, 4.9, 11.75], [-4.62, 6.53, 14.05], [-2.31, 1.63, 14.05], [-2.31, 3.26, 16.36], [-4.62, 4.9, 16.36], [-4.62, 0.0, 18.67], [-2.31, 1.63, 18.67], [-2.31, 3.26, 20.98], [-4.62, 4.9, 20.98], [-4.62, 0.0, 23.28], [-2.31, 1.63, 23.28], [-2.19, 3.3, 25.55], [-4.62, 4.81, 25.53], [-4.62, 0.43, 27.27], [-2.29, 1.77, 27.88], [-6.93, 3.73, 7.74], [-0.0, 5.04, 6.94], [-0.0, 6.46, 9.36], [-6.93, 1.58, 9.48], [-6.92, 3.26, 11.75], [0.0, 4.9, 11.75], [-9.23, 6.53, 14.05], [-6.92, 1.63, 14.05], [-6.92, 3.26, 16.36], [-9.23, 4.9, 16.36], [0.0, 0.0, 18.67], [-6.92, 1.63, 18.67], [-6.92, 3.26, 20.98], [0.0, 4.9, 20.98], [0.0, 0.0, 23.28], [-6.92, 1.63, 23.28], [-7.04, 3.29, 25.55], [-0.0, 5.02, 25.7], [-0.0, 0.08, 28.08], [-6.95, 1.77, 27.88], [-1.55, 0.17, 46.83], [-0.01, 2.01, 46.87], [-0.01, 5.37, 46.64], [-7.7, 3.89, 46.61], [-0.01, 5.19, 44.6], [-1.55, 0.5, 44.47], [-1.55, 3.72, 44.51], [-0.01, 2.3, 44.35], [-1.55, 3.64, 42.36], [-0.01, 5.46, 42.23], [-0.01, 2.2, 42.23], [-7.7, 0.75, 42.1], [-0.01, 2.09, 40.09], [-1.55, 3.91, 39.96], [-1.55, 0.65, 39.96], [-0.01, 5.73, 39.83], [-1.55, 0.54, 37.82], [-0.01, 2.36, 37.69], [-0.01, 5.62, 37.69], [-7.7, 4.18, 37.56], [-0.01, 5.52, 35.55], [-1.54, 0.82, 35.41], [-1.54, 4.08, 35.42], [-0.01, 2.64, 35.27], [-1.54, 3.99, 33.28], [-0.01, 5.79, 33.17], [-0.01, 2.58, 33.1], [-7.72, 1.09, 32.97], [-0.01, 2.45, 31.01], [-7.66, 4.27, 30.63], [-1.59, 1.02, 30.91], [-0.01, 6.22, 30.29], [-4.63, 0.17, 46.83], [-3.08, 2.01, 46.87], [-3.09, 5.37, 46.64], [-1.55, 3.89, 46.61], [-3.09, 5.19, 44.6], [-4.62, 0.5, 44.47], [-4.63, 3.72, 44.51], [-3.09, 2.3, 44.35], [-4.62, 3.64, 42.36], [-3.09, 5.46, 42.23], [-3.09, 2.2, 42.23], [-1.55, 0.75, 42.1], [-3.09, 2.09, 40.09], [-4.62, 3.91, 39.96], [-4.62, 0.65, 39.96], [-3.09, 5.73, 39.83], [-4.62, 0.54, 37.82], [-3.09, 2.36, 37.69], [-3.09, 5.62, 37.69], [-1.55, 4.18, 37.56], [-3.09, 5.52, 35.55], [-4.62, 0.82, 35.42], [-4.62, 4.08, 35.43], [-3.08, 2.64, 35.29], [-4.62, 3.98, 33.3], [-3.08, 5.78, 33.15], [-3.08, 2.57, 33.15], [-1.53, 1.09, 32.97], [-3.11, 2.43, 31.08], [-1.59, 4.27, 30.63], [-4.62, 0.94, 31.01], [-3.08, 6.15, 30.8], [-7.7, 0.17, 46.83], [-6.16, 2.01, 46.87], [-6.16, 5.37, 46.64], [-4.62, 3.89, 46.61], [-6.16, 5.19, 44.6], [-7.7, 0.5, 44.47], [-7.7, 3.72, 44.51], [-6.16, 2.3, 44.35], [-7.7, 3.64, 42.36], [-6.16, 5.46, 42.23], [-6.16, 2.2, 42.23], [-4.62, 0.75, 42.1], [-6.16, 2.09, 40.09], [-7.7, 3.91, 39.96], [-7.7, 0.65, 39.96], [-6.16, 5.73, 39.83], [-7.7, 0.54, 37.82], [-6.16, 2.36, 37.69], [-6.16, 5.62, 37.69], [-4.62, 4.18, 37.56], [-6.16, 5.52, 35.55], [-7.7, 0.82, 35.41], [-7.7, 4.08, 35.42], [-6.17, 2.64, 35.29], [-7.7, 3.99, 33.28], [-6.17, 5.78, 33.15], [-6.16, 2.57, 33.15], [-4.62, 1.09, 33.05], [-6.14, 2.43, 31.08], [-4.62, 4.27, 30.75], [-7.65, 1.02, 30.91], [-6.17, 6.15, 30.8]], "largest_force_eV_per_A": 0.04}, "run_times": ["structure search with the learned potential PET-MAD and D3 (136 atoms): 147 s on 16 vCPUs (AMD EPYC).", "r²SCAN+rVV10 potentials and edges of a bulk crystal in our DFT code, 2 runs (2 to 4 atoms): 4 s each on 16 vCPUs (AMD EPYC).", "HSE06 band edges of a bulk crystal in our DFT code, 2 runs (2 to 4 atoms): 6 to 9 s each on 16 vCPUs (AMD EPYC).", "r²SCAN+rVV10 relaxation of a slab in our DFT code, 3 runs (40 to 136 atoms): 25 to 912 s each on 16 vCPUs (AMD EPYC, Intel Xeon).", "r²SCAN+rVV10 single point of a slab in our DFT code, 3 runs (40 to 136 atoms): 24 to 316 s each on 16 vCPUs (AMD EPYC, Intel Xeon)."]}